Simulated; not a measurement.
{"material": "P2₁/c NdS₂(100) on Fm-3m CrN(100)", "family": "junctions of semiconductors and insulators", "design": {"substrate": "CrN", "film": "NdS2", "fit": 1}, "method": "One abrupt interface between two stoichiometric slabs in vacuum, at 0 K, with the film strained to the substrate. Indices are on the axes of each space group's standard setting. Each crystal was relaxed beforehand in r²SCAN+rVV10 in VASP. The learned potential PET-MAD ranked its faces and endings, and with D3 chose the arrangement, and but for magnetic metals and some other magnets set the film's thinning and inner displacements and each slab's far face, which DFT holds as they are. r²SCAN+rVV10 in our DFT code (PAW, 480 eV, dipole correction) relaxed up to 6 Å on each side of the interface, and the same atoms of each slab alone, for up to three pairs of endings. The values are those of the pair with the highest work of separation less the cost of its two cuts, which is the potential's less what the bare slabs gain in DFT. Band edges are those of the unstrained bulk crystals in HSE06, plus any spin–orbit shift from r²SCAN in VASP, lined up by the atoms' potentials in each slab's middle, and followed to the interface along any field there.", "check_against_measurements": {"summary": "The valence offsets were compared with published measurements on 103 pairs, whatever face was measured, and the conduction offsets on 40, many of them derived from measured gaps. They were 0.91 and 0.93 eV off (root mean square). Half of the valence offsets were within 0.38 eV, but 19 missed by over 1 eV, and the worst by 3.9 eV. Sorted afterwards, those with a face that is said to be made neutral by a partly filled plane, or with a warning of a field, did no better than predicting no change, and those with a gap of over 6 eV were about 1.2 eV off. The work and the dipole are unchecked. About a fifth of the library was added after this comparison: most of its magnets, ordered alloys and semimetals, every crystal of over 24 atoms, and those with Pr, Nd or a noble gas.", "properties": {"valence offset": {"bar": "missed, with a mean error in a change of 0.92 eV, against a bar of 0.35 and 1.76 for predicting no change", "least_change_taken_as_resolved": "0.95 eV"}, "conduction offset": {"bar": "missed, with a mean error in a change of 0.70 eV, against a bar of 0.35 and 1.42 for predicting no change", "least_change_taken_as_resolved": "0.95 eV"}}}, "known_limit": "Our DFT code often warns that a k-mesh, which is shifted off Γ, lacks the crystal's symmetry. For 107 bulk crystals with that warning, the HSE06 gaps were within 0.1 eV of VASP's. Its effect on the slabs is untested.", "warnings": ["Real CrN has another antiferromagnetic order than this one.", "HSE06 can miss a magnet's gap by over 1 eV. It makes those of iron(III)'s and chromium(III)'s oxides too wide, and those of manganese(II)'s compounds too narrow.", "The 4f electrons of Nd are held in the core, as for a trivalent atom, by pslibrary's PAW files with an added f projector that was set by agreement with VASP.", "In real NdS₂, 4f levels can lie inside this gap, which may then be narrower, and neither code has them.", "Nothing tests how far the two crystals would react in time, or whether this interface could be grown. Other faces, endings or oxygen contents can give very different values."], "caution": "Some of these results are doubtful; see the notes after them.", "substrate": {"formula": "CrN", "space_group": "Fm-3m", "lattice_lengths_A": [4.15, 4.15, 4.15], "face": "(100)", "cells_in_the_ending": 1, "outer_planes_before_relaxing": "Cr₂N₂, Cr₂N₂ at 2.1 Å", "on_the_relaxed_bare_face": "each element's outermost atom lies at a depth of 0.0 Å for N and 0.1 Å for Cr", "space_group_note": "The group is that without the spins. The cell was relaxed in a magnetic order of lower symmetry.", "hse06_gap_eV": 1.62, "r2scan_rvv10_gap_without_spin_orbit_coupling_eV": 0.29, "spin_orbit_coupling_included": false, "bare_ionisation_energy_eV": 4.95, "bare_electron_affinity_eV": 3.33}, "film": {"formula": "NdS2", "space_group": "P2_1/c", "lattice_lengths_A": [8.099, 4.035, 8.038], "face": "(100)", "cells_in_the_ending": 1, "outer_planes_before_relaxing": "S₂, Nd₂ at 0.7 Å, S₄ at 3.0 Å", "on_the_relaxed_bare_face": "each element's outermost atom lies at a depth of 0.0 Å for S and 0.9 Å for Nd", "note": "The lattice lengths are the unstrained crystal's, and the bare levels the strained film's.", "hse06_gap_eV": 1.02, "r2scan_rvv10_gap_without_spin_orbit_coupling_eV": 0.57, "spin_orbit_coupling_included": true, "bare_ionisation_energy_eV": 6.15, "bare_electron_affinity_eV": 5.14}, "fit": "2 cells of NdS₂(100) on 4 of CrN(100), with [010] along [001], in 68.8 Å² and 248 atoms; the film is strained by +4.9% and +1.2% in the plane and −1.9% along its normal", "values": {"valence_offset_eV": -0.74, "conduction_offset_eV": -1.34, "work_of_separation_J_per_m2": 0.89, "shortest_distance_across_A": 2.49, "interface_dipole_eV": 0.46, "alignment": "staggered (type II), with the lower conduction edge in NdS₂ and the higher valence edge in CrN"}, "standard_errors": {"valence_offset_eV": 0.2, "conduction_offset_eV": 0.2, "interface_dipole_eV": 0.2}, "definitions": {"valence_offset_eV": "The film's valence edge less the substrate's.", "conduction_offset_eV": "The film's conduction edge less the substrate's.", "work_of_separation_J_per_m2": "The energy to part the interface into two relaxed slabs, with the film still strained.", "shortest_distance_across_A": "The shortest distance between an atom of the substrate and one of the film.", "interface_dipole_eV": "How far joining raises the film's levels against the substrate's, from where a common vacuum level puts them.", "standard_errors": "Rough allowances for tied endings, a field in a slab, charge in r²SCAN's bands or a semimetal's gap on the k-mesh. They aren't statistical, and leave out the method's own error."}, "search": ["the learned potential PET-MAD, with D3's dispersion, relaxed 32 placings, and has a work of separation of 0.67 J/m² for this one", "CrN ends, before relaxing and in one cell of its face, in Cr₂N₂, Cr₂N₂ at 2.1 Å", "NdS₂ ends, before relaxing and in one cell of its face, in S₂, Nd₂ at 0.7 Å, S₄ at 3.0 Å", "the potential has no spin, and was given Al in place of Cr and La in place of Nd", "in the search, magnetic CrN kept its bulk's structure throughout"], "other_endings": [], "bonding": "shortest distance across 2.49 Å (S–Cr, the film's atom first); contacts within 1.17 times their covalent radii and 0.7 Å of both atoms' shortest: S–Cr 5.8 per nm² at 2.49–2.50 Å, Nd–Cr 5.8 per nm² at 3.49–3.54 Å", "magnetism": ["bulk CrN is antiferromagnetic, with 2.8 µB on Cr, which came lowest from 3 collinear starts in VASP's r²SCAN before it was relaxed, by 23 meV for each magnetic atom; longer and non-collinear orders weren't tried, and the real crystal's may differ", "in our DFT code's spheres, which differ from VASP's, its magnetic atoms nearest the interface have 2.2 to 2.4 µB on Cr, against 2.3 µB on Cr at the bare face; inside the slab they have 2.4 µB on Cr", "CrN's cells are counted as magnetic ones, and its slab's moments needn't cancel", "with spins started as in the bulk, the joined cell has 0.0 µB, and its parts 0.0"], "moments_of_the_structures_atoms_bohr_magnetons": [2.41, -0.0, -2.41, 0.0, 2.35, 0.04, -2.35, -0.04, 2.36, -0.0, -2.36, 0.0, 2.36, -0.0, -2.36, 0.0, 2.36, 0.0, -2.36, -0.0, 2.36, -0.0, -2.36, -0.0, 2.36, 0.0, -2.36, -0.0, 2.35, 0.0, -2.35, -0.0, 2.36, -0.0, -2.34, 0.0, 2.27, -0.04, -2.28, 0.01, 2.38, 0.02, -2.19, -0.02, 2.41, -0.0, -2.41, 0.0, 2.35, 0.04, -2.35, -0.04, 2.36, -0.0, -2.36, 0.0, 2.36, -0.0, -2.36, 0.0, 2.36, 0.0, -2.36, -0.0, 2.36, 0.0, -2.36, 0.0, 2.36, 0.0, -2.36, -0.0, 2.35, 0.0, -2.35, -0.0, 2.34, -0.0, -2.36, 0.0, 2.28, -0.01, -2.28, 0.04, 2.19, 0.02, -2.39, -0.01, 2.41, -0.0, -2.41, 0.0, 2.35, 0.04, -2.35, -0.04, 2.36, -0.0, -2.36, 0.0, 2.36, -0.0, -2.36, 0.0, 2.36, 0.0, -2.36, -0.0, 2.36, 0.0, -2.36, 0.0, 2.36, 0.0, -2.36, -0.0, 2.35, 0.0, -2.35, -0.0, 2.34, -0.0, -2.36, 0.0, 2.28, -0.01, -2.28, 0.04, 2.2, 0.02, -2.38, -0.02, 2.41, -0.0, -2.41, 0.0, 2.35, 0.04, -2.35, -0.04, 2.36, -0.0, -2.36, 0.0, 2.36, -0.0, -2.36, 0.0, 2.36, 0.0, -2.36, -0.0, 2.36, -0.0, -2.36, -0.0, 2.36, 0.0, -2.36, -0.0, 2.35, 0.0, -2.35, -0.0, 2.36, -0.0, -2.34, 0.0, 2.28, -0.04, -2.28, 0.01, 2.39, 0.01, -2.2, -0.02, -0.0, -0.0, 0.0, 0.0, -0.0, -0.0, -0.0, 0.0, 0.0, 0.0, -0.0, 0.0, 0.0, -0.0, 0.0, 0.0, -0.0, -0.0, 0.0, 0.0, 0.0, 0.0, -0.0, -0.0, 0.0, 0.0, 0.0, 0.0, 0.0, -0.0, 0.0, 0.0, -0.01, 0.01, -0.02, 0.02, -0.0, -0.0, 0.0, 0.0, -0.0, -0.0, 0.0, -0.0, 0.0, -0.0, -0.0, -0.0, -0.0, 0.0, -0.0, 0.0, 0.0, 0.0, -0.0, -0.0, -0.0, -0.0, 0.0, 0.0, -0.0, -0.0, -0.0, -0.0, -0.0, 0.0, -0.0, -0.0, 0.01, -0.01, 0.02, -0.02], "structure": {"cell_A": [[5.971, 5.765, 0.0], [-5.971, 5.765, 0.0], [0.0, 0.0, 60.48]], "symbols": "Cr N Cr N Cr N Cr N Cr N Cr N Cr N Cr N Cr N Cr N Cr N Cr N Cr N Cr N Cr N Cr N Cr N Cr N Cr N Cr N Cr N Cr N Cr N Cr N Cr N Cr N Cr N Cr N Cr N Cr N Cr N Cr N Cr N Cr N Cr N Cr N Cr N Cr N Cr N Cr N Cr N Cr N Cr N Cr N Cr N Cr N Cr N Cr N Cr N Cr N Cr N Cr N Cr N Cr N Cr N Cr N Cr N Cr N Cr N Cr N Cr N Cr N Cr N Cr N Cr N Cr N Cr N Cr N Cr N Cr N Cr N Cr N Cr N Cr N Cr N Cr N Cr N Cr N Cr N Cr N Cr N Cr N Cr N Cr N Cr N Cr N Cr N Cr N S S Nd Nd S S S S Nd Nd S S S S Nd Nd S S S S Nd Nd S S S S Nd Nd S S S S Nd Nd S S S S Nd Nd S S S S Nd Nd S S S S Nd Nd S S S S Nd Nd S S S S Nd Nd S S S S Nd Nd S S", "substrate_atoms": 176, "positions_from_the_learned_potential_A": [[-0.0, 7.6, 7.45], [-1.49, 9.05, 7.45], [-0.0, 10.49, 7.45], [-1.49, 6.16, 7.45], [-1.49, 9.15, 9.53], [-0.0, 10.59, 9.53], [-1.49, 6.27, 9.53], [-0.0, 7.71, 9.53], [-0.0, 10.7, 11.6], [-1.49, 6.37, 11.6], [-0.0, 7.81, 11.6], [-1.49, 9.25, 11.6], [-1.49, 6.48, 13.67], [-0.0, 7.92, 13.67], [-1.49, 9.36, 13.67], [-0.0, 10.8, 13.67], [-0.0, 8.02, 15.74], [-1.49, 9.46, 15.74], [-0.0, 10.9, 15.74], [-1.49, 6.58, 15.74], [-1.49, 9.57, 17.82], [-0.0, 11.01, 17.82], [-1.49, 6.68, 17.82], [-0.0, 8.13, 17.82], [-0.0, 11.11, 19.89], [-1.49, 6.79, 19.89], [-0.0, 8.23, 19.89], [-1.49, 9.67, 19.89], [-1.49, 6.89, 21.96], [0.0, 8.34, 21.96], [-1.49, 9.78, 21.96], [0.0, 11.22, 21.96], [0.0, 8.44, 24.03], [-1.49, 9.88, 24.03], [0.0, 11.32, 24.03], [-1.49, 7.0, 24.03], [-1.49, 9.99, 26.11], [0.0, 11.43, 26.11], [-1.49, 7.1, 26.11], [0.0, 8.54, 26.11], [-2.99, 5.77, 28.18], [-1.49, 7.21, 28.18], [-2.99, 8.65, 28.18], [-1.49, 10.09, 28.18], [-2.99, 7.6, 7.45], [1.49, 3.28, 7.45], [2.99, 4.72, 7.45], [-4.48, 6.16, 7.45], [1.49, 3.38, 9.53], [2.99, 4.83, 9.53], [-4.48, 6.27, 9.53], [-2.99, 7.71, 9.53], [2.99, 4.93, 11.6], [-4.48, 6.37, 11.6], [-2.99, 7.81, 11.6], [1.49, 3.49, 11.6], [-4.48, 6.48, 13.67], [-2.99, 7.92, 13.67], [1.49, 3.59, 13.67], [2.99, 5.03, 13.67], [-2.99, 8.02, 15.74], [1.49, 3.7, 15.74], [2.99, 5.14, 15.74], [-4.48, 6.58, 15.74], [1.49, 3.8, 17.82], [2.99, 5.24, 17.82], [-4.48, 6.68, 17.82], [-2.99, 8.13, 17.82], [2.99, 5.35, 19.89], [-4.48, 6.79, 19.89], [-2.99, 8.23, 19.89], [1.49, 3.91, 19.89], [-4.48, 6.89, 21.96], [-2.99, 8.34, 21.96], [1.49, 4.01, 21.96], [2.99, 5.45, 21.96], [-2.99, 8.44, 24.03], [1.49, 4.12, 24.03], [2.99, 5.56, 24.03], [-4.48, 7.0, 24.03], [1.49, 4.22, 26.11], [2.99, 5.66, 26.11], [-4.48, 7.1, 26.11], [-2.99, 8.54, 26.11], [0.0, 0.0, 28.18], [1.49, 1.44, 28.18], [0.0, 2.88, 28.18], [1.49, 4.32, 28.18], [2.99, 7.6, 7.45], [1.49, 9.05, 7.45], [-2.99, 4.72, 7.45], [1.49, 6.16, 7.45], [1.49, 9.15, 9.53], [-2.99, 4.83, 9.53], [1.49, 6.27, 9.53], [2.99, 7.71, 9.53], [-2.99, 4.93, 11.6], [1.49, 6.37, 11.6], [2.99, 7.81, 11.6], [1.49, 9.25, 11.6], [1.49, 6.48, 13.67], [2.99, 7.92, 13.67], [1.49, 9.36, 13.67], [-2.99, 5.03, 13.67], [2.99, 8.02, 15.74], [1.49, 9.46, 15.74], [-2.99, 5.14, 15.74], [1.49, 6.58, 15.74], [1.49, 9.57, 17.82], [-2.99, 5.24, 17.82], [1.49, 6.68, 17.82], [2.99, 8.13, 17.82], [-2.99, 5.35, 19.89], [1.49, 6.79, 19.89], [2.99, 8.23, 19.89], [1.49, 9.67, 19.89], [1.49, 6.89, 21.96], [2.99, 8.34, 21.96], [1.49, 9.78, 21.96], [-2.99, 5.45, 21.96], [2.99, 8.44, 24.03], [1.49, 9.88, 24.03], [-2.99, 5.56, 24.03], [1.49, 7.0, 24.03], [1.49, 9.99, 26.11], [-2.99, 5.66, 26.11], [1.49, 7.1, 26.11], [2.99, 8.54, 26.11], [0.0, 5.77, 28.18], [1.49, 7.21, 28.18], [0.0, 8.65, 28.18], [-4.48, 4.32, 28.18], [-0.0, 1.84, 7.45], [-1.49, 3.28, 7.45], [-0.0, 4.72, 7.45], [4.48, 6.16, 7.45], [-1.49, 3.38, 9.53], [-0.0, 4.83, 9.53], [4.48, 6.27, 9.53], [-0.0, 1.94, 9.53], [-0.0, 4.93, 11.6], [4.48, 6.37, 11.6], [-0.0, 2.05, 11.6], [-1.49, 3.49, 11.6], [4.48, 6.48, 13.67], [-0.0, 2.15, 13.67], [-1.49, 3.59, 13.67], [-0.0, 5.03, 13.67], [-0.0, 2.26, 15.74], [-1.49, 3.7, 15.74], [-0.0, 5.14, 15.74], [4.48, 6.58, 15.74], [-1.49, 3.8, 17.82], [-0.0, 5.24, 17.82], [4.48, 6.68, 17.82], [-0.0, 2.36, 17.82], [-0.0, 5.35, 19.89], [4.48, 6.79, 19.89], [-0.0, 2.47, 19.89], [-1.49, 3.91, 19.89], [4.48, 6.89, 21.96], [-0.0, 2.57, 21.96], [-1.49, 4.01, 21.96], [-0.0, 5.45, 21.96], [-0.0, 2.67, 24.03], [-1.49, 4.12, 24.03], [-0.0, 5.56, 24.03], [4.48, 7.0, 24.03], [-1.49, 4.22, 26.11], [0.0, 5.66, 26.11], [4.48, 7.1, 26.11], [-0.0, 2.78, 26.11], [2.99, 5.77, 28.18], [4.48, 7.21, 28.18], [-2.99, 2.88, 28.18], [-1.49, 4.32, 28.18], [0.26, 11.14, 53.01], [-2.39, 2.76, 53.03], [0.02, 8.28, 52.17], [3.47, 5.8, 52.22], [1.59, 9.48, 50.0], [-0.73, 1.43, 50.02], [1.96, 7.39, 49.96], [-1.64, 9.73, 49.95], [-2.54, 2.8, 47.73], [0.16, 11.2, 47.7], [3.3, 5.64, 47.03], [0.18, 8.43, 47.01], [0.21, 11.31, 44.86], [-2.64, 2.76, 44.88], [0.07, 8.38, 44.16], [3.35, 5.76, 44.18], [1.59, 9.51, 41.99], [-0.78, 1.41, 42.0], [1.93, 7.43, 41.96], [-1.68, 9.77, 41.95], [-2.54, 2.8, 39.79], [0.16, 11.2, 39.76], [3.3, 5.64, 39.09], [0.19, 8.43, 39.07], [0.22, 11.31, 36.92], [-2.64, 2.76, 36.94], [0.08, 8.38, 36.22], [3.35, 5.75, 36.24], [1.57, 9.54, 33.97], [-0.81, 1.44, 33.98], [1.93, 7.44, 33.93], [-1.71, 9.73, 33.92], [-2.47, 2.86, 31.79], [0.07, 11.13, 31.76], [3.24, 5.74, 30.94], [0.01, 8.43, 30.92], [-2.73, 8.26, 53.01], [0.6, 5.64, 53.03], [-2.97, 5.4, 52.17], [0.49, 2.92, 52.22], [-1.4, 6.6, 50.0], [2.25, 4.32, 50.02], [-1.03, 4.51, 49.96], [-4.63, 6.85, 49.95], [0.44, 5.68, 47.73], [-2.82, 8.32, 47.7], [0.31, 2.76, 47.03], [-2.8, 5.55, 47.01], [-2.77, 8.43, 44.86], [0.34, 5.64, 44.88], [-2.91, 5.5, 44.16], [0.36, 2.87, 44.18], [-1.4, 6.63, 41.99], [2.2, 4.29, 42.0], [-1.06, 4.55, 41.96], [-4.66, 6.89, 41.95], [0.45, 5.68, 39.79], [-2.82, 8.31, 39.76], [0.31, 2.76, 39.09], [-2.8, 5.54, 39.07], [-2.77, 8.42, 36.92], [0.34, 5.64, 36.94], [-2.91, 5.5, 36.22], [0.36, 2.87, 36.24], [-1.42, 6.65, 33.97], [2.17, 4.32, 33.98], [-1.05, 4.56, 33.93], [-4.7, 6.85, 33.92], [0.51, 5.74, 31.8], [-2.91, 8.25, 31.76], [0.25, 2.85, 30.94], [-2.97, 5.55, 30.93]], "relaxed_positions_A": [[0.0, 7.6, 7.45], [-1.49, 9.05, 7.45], [0.0, 10.49, 7.45], [-1.49, 6.16, 7.45], [-1.49, 9.15, 9.53], [0.0, 10.59, 9.53], [-1.49, 6.27, 9.53], [0.0, 7.71, 9.53], [0.0, 10.7, 11.6], [-1.49, 6.37, 11.6], [0.0, 7.81, 11.6], [-1.49, 9.25, 11.6], [-1.49, 6.48, 13.67], [0.0, 7.92, 13.67], [-1.49, 9.36, 13.67], [0.0, 10.8, 13.67], [0.0, 8.02, 15.74], [-1.49, 9.46, 15.74], [0.0, 10.9, 15.74], [-1.49, 6.58, 15.74], [-1.49, 9.57, 17.82], [0.0, 11.01, 17.82], [-1.49, 6.68, 17.82], [0.0, 8.13, 17.82], [0.0, 11.11, 19.89], [-1.49, 6.79, 19.89], [0.0, 8.23, 19.89], [-1.49, 9.67, 19.89], [-1.49, 6.89, 21.96], [0.0, 8.34, 21.96], [-1.49, 9.78, 21.96], [0.0, 11.22, 21.96], [0.0, 8.44, 24.05], [-1.49, 9.88, 24.02], [0.0, 11.33, 24.01], [-1.49, 7.0, 24.02], [-1.49, 10.0, 26.11], [0.0, 11.42, 26.1], [-1.5, 7.12, 26.11], [0.0, 8.55, 26.13], [-2.99, 5.72, 28.26], [-1.51, 7.19, 28.15], [-2.98, 8.62, 28.03], [-1.48, 10.08, 28.14], [-2.99, 7.6, 7.45], [1.49, 3.28, 7.45], [2.99, 4.72, 7.45], [-4.48, 6.16, 7.45], [1.49, 3.38, 9.53], [2.99, 4.83, 9.53], [-4.48, 6.27, 9.53], [-2.99, 7.71, 9.53], [2.99, 4.93, 11.6], [-4.48, 6.37, 11.6], [-2.99, 7.81, 11.6], [1.49, 3.49, 11.6], [-4.48, 6.48, 13.67], [-2.99, 7.92, 13.67], [1.49, 3.59, 13.67], [2.99, 5.03, 13.67], [-2.99, 8.02, 15.74], [1.49, 3.7, 15.74], [2.99, 5.14, 15.74], [-4.48, 6.58, 15.74], [1.49, 3.8, 17.82], [2.99, 5.24, 17.82], [-4.48, 6.68, 17.82], [-2.99, 8.13, 17.82], [2.99, 5.35, 19.89], [-4.48, 6.79, 19.89], [-2.99, 8.23, 19.89], [1.49, 3.91, 19.89], [-4.48, 6.89, 21.96], [-2.99, 8.34, 21.96], [1.49, 4.01, 21.96], [2.99, 5.45, 21.96], [-2.98, 8.45, 24.01], [1.49, 4.12, 24.02], [2.99, 5.56, 24.05], [-4.47, 7.0, 24.02], [1.49, 4.24, 26.12], [2.99, 5.67, 26.13], [-4.47, 7.12, 26.11], [-2.98, 8.54, 26.1], [0.0, -0.03, 28.03], [1.51, 1.43, 28.14], [0.02, 2.86, 28.26], [1.49, 4.32, 28.15], [2.99, 7.6, 7.45], [1.49, 9.05, 7.45], [-2.99, 4.72, 7.45], [1.49, 6.16, 7.45], [1.49, 9.15, 9.53], [-2.99, 4.83, 9.53], [1.49, 6.27, 9.53], [2.99, 7.71, 9.53], [-2.99, 4.93, 11.6], [1.49, 6.37, 11.6], [2.99, 7.81, 11.6], [1.49, 9.25, 11.6], [1.49, 6.48, 13.67], [2.99, 7.92, 13.67], [1.49, 9.36, 13.67], [-2.99, 5.03, 13.67], [2.99, 8.02, 15.74], [1.49, 9.46, 15.74], [-2.99, 5.14, 15.74], [1.49, 6.58, 15.74], [1.49, 9.57, 17.82], [-2.99, 5.24, 17.82], [1.49, 6.68, 17.82], [2.99, 8.13, 17.82], [-2.99, 5.35, 19.89], [1.49, 6.79, 19.89], [2.99, 8.23, 19.89], [1.49, 9.67, 19.89], [1.49, 6.89, 21.96], [2.99, 8.34, 21.96], [1.49, 9.78, 21.96], [-2.99, 5.45, 21.96], [2.99, 8.45, 24.01], [1.49, 9.88, 24.02], [-2.98, 5.55, 24.05], [1.5, 7.0, 24.02], [1.49, 10.0, 26.11], [-2.99, 5.66, 26.13], [1.5, 7.11, 26.12], [2.99, 8.54, 26.11], [-0.01, 5.73, 28.05], [1.51, 7.19, 28.15], [-0.0, 8.6, 28.26], [-4.5, 4.31, 28.15], [0.0, 1.84, 7.45], [-1.49, 3.28, 7.45], [0.0, 4.72, 7.45], [4.48, 6.16, 7.45], [-1.49, 3.38, 9.53], [0.0, 4.83, 9.53], [4.48, 6.27, 9.53], [0.0, 1.94, 9.53], [0.0, 4.93, 11.6], [4.48, 6.37, 11.6], [0.0, 2.05, 11.6], [-1.49, 3.49, 11.6], [4.48, 6.48, 13.67], [0.0, 2.15, 13.67], [-1.49, 3.59, 13.67], [0.0, 5.03, 13.67], [0.0, 2.26, 15.74], [-1.49, 3.7, 15.74], [0.0, 5.14, 15.74], [4.48, 6.58, 15.74], [-1.49, 3.8, 17.82], [0.0, 5.24, 17.82], [4.48, 6.68, 17.82], [0.0, 2.36, 17.82], [0.0, 5.35, 19.89], [4.48, 6.79, 19.89], [0.0, 2.47, 19.89], [-1.49, 3.91, 19.89], [4.48, 6.89, 21.96], [0.0, 2.57, 21.96], [-1.49, 4.01, 21.96], [0.0, 5.45, 21.96], [0.0, 2.67, 24.05], [-1.49, 4.12, 24.02], [0.0, 5.56, 24.01], [4.48, 7.0, 24.02], [-1.49, 4.23, 26.11], [0.0, 5.65, 26.11], [4.48, 7.12, 26.11], [0.0, 2.78, 26.13], [3.0, 5.74, 28.26], [4.48, 7.2, 28.15], [-3.0, 2.85, 28.05], [-1.48, 4.31, 28.15], [0.24, 11.14, 52.66], [-2.4, 2.76, 52.68], [0.01, 8.28, 51.82], [3.46, 5.81, 51.87], [1.58, 9.48, 49.66], [-0.74, 1.44, 49.68], [1.95, 7.4, 49.62], [-1.65, 9.74, 49.61], [-2.55, 2.8, 47.39], [0.15, 11.2, 47.36], [3.29, 5.64, 46.69], [0.17, 8.43, 46.67], [0.2, 11.31, 44.52], [-2.65, 2.76, 44.54], [0.06, 8.39, 43.82], [3.33, 5.76, 43.84], [1.57, 9.52, 41.65], [-0.8, 1.41, 41.66], [1.92, 7.43, 41.62], [-1.69, 9.78, 41.61], [-2.55, 2.8, 39.45], [0.15, 11.2, 39.42], [3.29, 5.64, 38.74], [0.18, 8.43, 38.73], [0.21, 11.31, 36.58], [-2.65, 2.76, 36.6], [0.07, 8.38, 35.88], [3.34, 5.76, 35.9], [1.55, 9.56, 33.7], [-0.85, 1.45, 33.71], [1.92, 7.44, 33.65], [-1.71, 9.73, 33.63], [-2.46, 2.85, 31.54], [0.07, 11.12, 31.51], [3.23, 5.72, 30.75], [-0.01, 8.42, 30.75], [-2.74, 8.26, 52.66], [0.59, 5.65, 52.68], [-2.98, 5.4, 51.82], [0.48, 2.92, 51.87], [-1.41, 6.6, 49.66], [2.24, 4.32, 49.68], [-1.04, 4.51, 49.62], [-4.64, 6.85, 49.61], [0.43, 5.69, 47.39], [-2.83, 8.32, 47.36], [0.3, 2.76, 46.69], [-2.81, 5.55, 46.67], [-2.78, 8.43, 44.52], [0.33, 5.64, 44.54], [-2.92, 5.5, 43.82], [0.35, 2.88, 43.84], [-1.41, 6.64, 41.65], [2.19, 4.3, 41.66], [-1.07, 4.55, 41.62], [-4.67, 6.89, 41.61], [0.44, 5.68, 39.45], [-2.83, 8.32, 39.42], [0.3, 2.76, 38.74], [-2.81, 5.55, 38.73], [-2.78, 8.43, 36.58], [0.33, 5.64, 36.6], [-2.92, 5.5, 35.88], [0.35, 2.87, 35.9], [-1.43, 6.67, 33.7], [2.14, 4.33, 33.71], [-1.06, 4.56, 33.65], [-4.7, 6.85, 33.63], [0.52, 5.73, 31.54], [-2.92, 8.24, 31.51], [0.24, 2.84, 30.75], [-2.99, 5.54, 30.75]], "largest_force_eV_per_A": 0.061}, "notes_on_the_results": {"warnings": ["In r²SCAN's narrower gaps the two crystals' bands overlap, so charge that passes between them may make the offsets too small."]}, "run_times": ["structure search with the learned potential PET-MAD and D3 (248 atoms): 343 s on 16 vCPUs (AMD EPYC).", "r²SCAN+rVV10 potentials and edges of a bulk crystal in our DFT code, 2 runs (4 to 12 atoms): 5 to 9 s each on 16 vCPUs (AMD EPYC).", "HSE06 band edges of a bulk crystal in our DFT code (4 atoms): 26 s on 16 vCPUs (Intel Xeon).", "HSE06 band edges of a bulk crystal in our DFT code (12 atoms): 29 s on 16 vCPUs (AMD EPYC).", "r²SCAN+rVV10 relaxation of a slab in our DFT code, 4 runs (72 to 248 atoms): 84 to 3,710 s each on 16 vCPUs (AMD EPYC, Intel Xeon).", "r²SCAN+rVV10 single point of a slab in our DFT code, 3 runs (72 to 248 atoms): 20 to 932 s each on 16 vCPUs (AMD EPYC, Intel Xeon)."]}